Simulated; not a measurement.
{"series": "Ordered monolayers: R = butyl; bare Ta(110); 3.72 molecules per nm²", "what_changes": "the head", "about": "These values are gathered from the members' own records, and the series may have further members that aren't given here. A pair of members is compared in the methods that have both. The methods disagree on it if two put it in opposite orders, each by more than any stated margin, and it's otherwise too close to tell if one is within that margin. Signs are counted likewise. A percentage is null where the mean size is within the margin. Agreement between methods doesn't show that they're right.", "quantities": [{"quantity": "the energy of the equation, per molecule, in eV", "methods_and_checks": ["Plane-wave PAW DFT in VASP 6.6.1, at 0 K with no vibrations. rev-vdW-DF2 relaxed the structures, and r²SCAN+rVV10, optB88-vdW and BEEF-vdW are single points on those. These calculations missed our marks against measured monolayers, as their changes of work function are off by 69 to 87%, mostly too negative, and their energies are unchecked. A second, harder search of 55 random layers found a packing over 0.1 eV lower for 3 of them, by up to 0.3 eV (16%). It moved their changes of work function, which depend strongly on the packing, by about 0.14 eV (12%) on average, and by up to 1.6 eV."], "members": [{"member": "R–COOH → RCOO* + ½ H₂", "note": "A carboxylate has bent over, and binds through its carbon too, with two single C–O bonds. Its dipole is unlike the upright form's.", "rev-vdW-DF2": -3.73, "r²SCAN+rVV10": -4.11, "optB88-vdW": -3.86, "BEEF-vdW": -3.17}, {"member": "R–C≡CH → RCC* + ½ H₂", "rev-vdW-DF2": -4.2, "r²SCAN+rVV10": -4.63, "optB88-vdW": -4.15, "BEEF-vdW": -3.78}, {"member": "R–NH₂ → RNH₂*", "rev-vdW-DF2": -1.27, "r²SCAN+rVV10": -1.38, "optB88-vdW": -1.4, "BEEF-vdW": -0.94}, {"member": "R–PO(OH)₂ → RPO₃* + H₂", "rev-vdW-DF2": -4.32, "r²SCAN+rVV10": -4.75, "optB88-vdW": -4.57, "BEEF-vdW": -3.91}, {"member": "R–PO(OH)₂ → RPO₃H* + ½ H₂", "rev-vdW-DF2": -3.35, "r²SCAN+rVV10": -3.63, "optB88-vdW": -3.58, "BEEF-vdW": -2.88}, {"member": "R–SH → RS* + ½ H₂", "rev-vdW-DF2": -3.09, "r²SCAN+rVV10": -3.4, "optB88-vdW": -3.1, "BEEF-vdW": -2.77}, {"member": "R–SO₃H → RSO₃* + ½ H₂", "rev-vdW-DF2": -2.75, "r²SCAN+rVV10": -3.02, "optB88-vdW": -3.0, "BEEF-vdW": -2.37}], "agreement": {"margin": 0.1, "all methods": {"on_each_member's_sign": {"agree": 7, "disagree": 0}, "on_each_pair's_order": {"agree": 20, "disagree": 0, "too_close_to_tell": 1}}, "r²SCAN+rVV10 against rev-vdW-DF2": {"on_each_member's_sign": {"agree": 7, "disagree": 0}, "on_each_pair's_order": {"agree": 21, "disagree": 0}, "mean_difference": -0.316, "mean_absolute_difference_as_percent_of_the_mean_size": 9.7, "mean_absolute_difference_in_changes_between_members_as_percent_of_their_mean_size": 10.9}, "optB88-vdW against rev-vdW-DF2": {"on_each_member's_sign": {"agree": 7, "disagree": 0}, "on_each_pair's_order": {"agree": 20, "disagree": 0, "too_close_to_tell": 1}, "mean_difference": -0.136, "mean_absolute_difference_as_percent_of_the_mean_size": 4.6, "mean_absolute_difference_in_changes_between_members_as_percent_of_their_mean_size": 11.7}, "BEEF-vdW against rev-vdW-DF2": {"on_each_member's_sign": {"agree": 7, "disagree": 0}, "on_each_pair's_order": {"agree": 21, "disagree": 0}, "mean_difference": 0.413, "mean_absolute_difference_as_percent_of_the_mean_size": 12.7, "mean_absolute_difference_in_changes_between_members_as_percent_of_their_mean_size": 8.2}}}, {"quantity": "the change of work function, in eV", "methods_and_checks": ["Plane-wave PAW DFT in VASP 6.6.1, at 0 K with no vibrations. rev-vdW-DF2 relaxed the structures, and r²SCAN+rVV10, optB88-vdW and BEEF-vdW are single points on those. These calculations missed our marks against measured monolayers, as their changes of work function are off by 69 to 87%, mostly too negative, and their energies are unchecked. A second, harder search of 55 random layers found a packing over 0.1 eV lower for 3 of them, by up to 0.3 eV (16%). It moved their changes of work function, which depend strongly on the packing, by about 0.14 eV (12%) on average, and by up to 1.6 eV."], "members": [{"member": "R–COOH → RCOO* + ½ H₂", "note": "A carboxylate has bent over, and binds through its carbon too, with two single C–O bonds. Its dipole is unlike the upright form's.", "rev-vdW-DF2": -1.35, "r²SCAN+rVV10": -1.52, "optB88-vdW": -1.3, "BEEF-vdW": -1.26}, {"member": "R–C≡CH → RCC* + ½ H₂", "rev-vdW-DF2": -0.91, "r²SCAN+rVV10": -1.02, "optB88-vdW": -0.87, "BEEF-vdW": -0.82}, {"member": "R–NH₂ → RNH₂*", "rev-vdW-DF2": -2.59, "r²SCAN+rVV10": -2.77, "optB88-vdW": -2.59, "BEEF-vdW": -2.57}, {"member": "R–PO(OH)₂ → RPO₃* + H₂", "rev-vdW-DF2": -2.65, "r²SCAN+rVV10": -2.85, "optB88-vdW": -2.61, "BEEF-vdW": -2.56}, {"member": "R–PO(OH)₂ → RPO₃H* + ½ H₂", "rev-vdW-DF2": -2.41, "r²SCAN+rVV10": -2.59, "optB88-vdW": -2.38, "BEEF-vdW": -2.35}, {"member": "R–SH → RS* + ½ H₂", "rev-vdW-DF2": -2.16, "r²SCAN+rVV10": -2.32, "optB88-vdW": -2.13, "BEEF-vdW": -2.08}, {"member": "R–SO₃H → RSO₃* + ½ H₂", "rev-vdW-DF2": -3.12, "r²SCAN+rVV10": -3.35, "optB88-vdW": -3.09, "BEEF-vdW": -3.03}], "agreement": {"margin": 0.3, "all methods": {"on_each_member's_sign": {"agree": 7, "disagree": 0}, "on_each_pair's_order": {"agree": 17, "disagree": 0, "too_close_to_tell": 4}}, "r²SCAN+rVV10 against rev-vdW-DF2": {"on_each_member's_sign": {"agree": 7, "disagree": 0}, "on_each_pair's_order": {"agree": 17, "disagree": 0, "too_close_to_tell": 4}, "mean_difference": -0.176, "mean_absolute_difference_as_percent_of_the_mean_size": 8.1, "mean_absolute_difference_in_changes_between_members_as_percent_of_their_mean_size": 4.7}, "optB88-vdW against rev-vdW-DF2": {"on_each_member's_sign": {"agree": 7, "disagree": 0}, "on_each_pair's_order": {"agree": 17, "disagree": 0, "too_close_to_tell": 4}, "mean_difference": 0.0314, "mean_absolute_difference_as_percent_of_the_mean_size": 1.4, "mean_absolute_difference_in_changes_between_members_as_percent_of_their_mean_size": 1.9}, "BEEF-vdW against rev-vdW-DF2": {"on_each_member's_sign": {"agree": 7, "disagree": 0}, "on_each_pair's_order": {"agree": 17, "disagree": 0, "too_close_to_tell": 4}, "mean_difference": 0.0743, "mean_absolute_difference_as_percent_of_the_mean_size": 3.4, "mean_absolute_difference_in_changes_between_members_as_percent_of_their_mean_size": 2.9}}}]}